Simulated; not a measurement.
{"formula": "Y2Ru3IrGe4", "space_group": "P-4m2", "property": "plasma frequency and Fermi velocity", "method": {"name": "r²SCAN", "program": "The DFT code and BoltzTraP2 26.3.1", "known_error": "In our tests on 28 metals, its plasma frequencies missed the measured ones by 13% in the median and were mostly too high, most of all in the magnets Fe and FeSn, at 1.7 and 2.6 times the measured."}, "notes": ["BoltzTraP2 interpolated the bands from 300 irreducible k-points. The sums over the Fermi surface are at 300 K, without spin–orbit coupling. The plasma frequency is Drude's, unscreened. All electrons are taken to have one mean free path λ, which isn't calculated. Correlations that make electrons heavier are left out."], "structure": {"cell": {"a": 4.216, "c": 9.902}, "sites": [["Y", "2g", 0, 0.5, 0.2468], ["Ru", "1a", 0, 0, 0], ["Ru", "1b", 0.5, 0.5, 0], ["Ru", "1c", 0.5, 0.5, 0.5], ["Ir", "1d", 0, 0, 0.5], ["Ge", "2g", 0, 0.5, 0.6238], ["Ge", "2g", 0, 0.5, 0.8809]], "relaxed_in": "r²SCAN", "starting_structure": "a guess, made by putting other elements into another crystal's structure, and relaxing or resizing it with learned potentials"}, "values": {"plasma_frequency_eV": 4.3, "rms_fermi_velocity_1e5_m_per_s": 5.52, "resistivity_times_mean_free_path_1e-16_ohm_m2": 15.8, "lowest_plasma_frequency_eV": 3.59, "highest_plasma_frequency_eV": 5.44, "resistivity_times_mean_free_path_along_best_axis_1e-16_ohm_m2": 10.6, "resistivity_times_mean_free_path_along_worst_axis_1e-16_ohm_m2": 20.8}, "ground_state": {"method": "r²SCAN", "program": "dft", "energy_above_hull_meV_per_atom": 0, "magnetic_order": "none"}, "notes_on_the_results": {"notes": ["The plasma frequency is 3.59 eV in the ab plane and 5.44 along c, with a root mean square of 4.30. On their own k-mesh, these sums have 0.41 states per eV and atom at the Fermi level.", "The resistivity times λ is 20.8 × 10⁻¹⁶ Ω m² in the ab plane and 10.6 along c, with a harmonic mean of 15.8."]}, "run_times": {"this_property": ["r²SCAN single point with band energies (10 atoms, 256 k-points, bands at 56 k-points): 25 s on 4 vCPUs (AMD EPYC).", "r²SCAN single point with band energies, 4 runs (10 atoms, 256 k-points): from 12 s (bands at 126 k-points) to 29 s (bands at 320 k-points) on 16 vCPUs (AMD EPYC), summing to 84 s.", "BoltzTraP2, band interpolation and Boltzmann transport, 3 runs (10 atoms): from 4 s (7 bands, 300 irreducible k-points) to 6 s (7 bands, 126 irreducible k-points) on 4 vCPUs (AMD EPYC), summing to 15 s.", "Together these used 25 vCPU-minutes."]}}